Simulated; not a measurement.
{"material": "P-6m2 NbN(10-10) on C2/m Al₂O₃(100)", "family": "metals on semiconductors and insulators", "design": {"substrate": "Al2O3 C2/m", "film": "NbN P-6m2", "fit": 1}, "method": "One abrupt interface between two stoichiometric slabs in vacuum, at 0 K, with the film strained to the substrate. Indices are on the axes of each space group's standard setting. Each crystal was relaxed beforehand in r²SCAN+rVV10 in VASP. The learned potential PET-MAD ranked its faces and endings, and with D3 chose the arrangement, and but for magnetic metals and some other magnets set the film's thinning and inner displacements and each slab's far face, which DFT holds as they are. r²SCAN+rVV10 in our DFT code (PAW, 480 eV, dipole correction) relaxed up to 6 Å on each side of the interface, and the same atoms of each slab alone, for up to three pairs of endings. The values are those of the pair with the highest work of separation less the cost of its two cuts, which is the potential's less what the bare slabs gain in DFT. Band edges are those of the unstrained bulk crystals in HSE06, plus any spin–orbit shift from r²SCAN in VASP, lined up by the atoms' potentials in each slab's middle, and followed to the interface along any field there.", "check_against_measurements": {"summary": "The barriers were compared with published measurements on 249 pairs, whatever face was measured and with a pair's two barriers related by its measured gap, and were 0.45 eV off for electrons and 0.53 for holes (root mean square), with the largest misses on wide gaps. Their differences between two substrates under one metal beat predicting none, though for electrons only narrowly without the gaps of over 5 eV, but those between two metals on one substrate didn't: they were 0.44 eV off against 0.38, though 70% of those measured at 0.2 eV or more had the right sign. The works were compared with those of 62 pairs, mostly from liquid drops on ceramics or glass and then raised by 28% (the median by which the solid metals' calculated surface energies exceed their liquids' measured surface tensions), and were 0.76 J/m² too high on average, most of all on nitrides, SiC and diamond, and their differences were worse than predicting none (1.04 against 0.54 J/m²). The dipole is unchecked. Where two metals' barriers were calculated to differ by 0.65 eV or more, the measured difference was typically a third of that, so a ranking of metals is the calculation's, and may not hold in real contacts. The 25 electron barriers that were calculated at 0.6 eV or less, with 1.5 eV or more for holes, were 0.5 eV too low on average. About a fifth of the library was added after this comparison: most of its magnets, ordered alloys and semimetals, every crystal of over 24 atoms, and those with Pr, Nd or a noble gas. Eleven electron barriers with those metals, seven of them Cr's, were then 0.77 eV off, or 0.43 without Cr on BN, which was 2.2 eV too low. Three more were stopped unfinished.", "properties": {"electron barrier": {"bar": "missed, with an error in a change of substrate of 0.63 eV, against a bar of 0.40 and 1.31 for predicting no change", "least_change_taken_as_resolved": "0.65 eV"}, "hole barrier": {"bar": "missed, with an error in a change of substrate of 0.80 eV, against a bar of 0.40 and 1.71 for predicting no change", "least_change_taken_as_resolved": "0.8 eV"}}, "failed": {"a barrier's change between two metals on one substrate": "an error of 0.44 eV, against a bar of 0.40 and 0.38 for predicting no change", "work of separation": "an error in a change of 1.04 J/m², against a bar of 0.45 and 0.54 for predicting no change"}}, "warnings": ["Nothing tests how far the two crystals would react in time, or whether this interface could be grown. Other faces, endings or oxygen contents can give very different values."], "caution": "Some of these results are doubtful; see the notes after them.", "substrate": {"formula": "Al2O3", "space_group": "C2/m", "lattice_lengths_A": [11.754, 2.903, 5.61], "face": "(100)", "cells_in_the_ending": 1, "outer_planes_before_relaxing": "AlO₂, Al at 0.9 Å, O₂ at 2.0 Å", "on_the_relaxed_bare_face": "each element's outermost atom lies at a depth of 0.0 Å for O and 0.3 Å for Al", "hse06_gap_eV": 6.64, "r2scan_rvv10_gap_without_spin_orbit_coupling_eV": 5.57, "spin_orbit_coupling_included": false, "bare_ionisation_energy_eV": 7.94, "bare_electron_affinity_eV": 1.3}, "film": {"formula": "NbN", "space_group": "P-6m2", "lattice_lengths_A": [2.948, 2.948, 2.873], "face": "(10-10)", "cells_in_the_ending": 1, "outer_planes_before_relaxing": "N, Nb at 0.9 Å, N at 2.6 Å", "on_the_relaxed_bare_face": "each element's outermost atom lies at a depth of 0.0 Å for N and 0.6 Å for Nb", "note": "The lattice lengths are the unstrained crystal's, and the bare levels the strained film's.", "bare_work_function_eV": 5.6}, "fit": "2 cells of NbN(10-10) on 1 of Al₂O₃(100), with [1-210] along [010], in 16.3 Å² and 60 atoms; the film is strained by −1.5% and −2.4% in the plane and +1.1% along its normal", "values": {"electron_barrier_eV": 3.84, "hole_barrier_eV": 2.8, "work_of_separation_J_per_m2": 1.95, "shortest_distance_across_A": 1.95, "interface_dipole_eV": 0.46}, "standard_errors": {}, "definitions": {"electron_barrier_eV": "The substrate's conduction edge less the Fermi level.", "hole_barrier_eV": "The Fermi level less the substrate's valence edge.", "work_of_separation_J_per_m2": "The energy to part the interface into two relaxed slabs, with the film still strained.", "shortest_distance_across_A": "The shortest distance between an atom of the substrate and one of the film.", "interface_dipole_eV": "How far joining raises the film's levels against the substrate's, from where a common vacuum level puts them."}, "search": ["the learned potential PET-MAD, with D3's dispersion, relaxed 32 placings, and has a work of separation of 1.85 J/m² for this one", "Al₂O₃ ends, before relaxing and in one cell of its face, in AlO₂, Al at 0.9 Å, O₂ at 2.0 Å", "NbN ends, before relaxing and in one cell of its face, in N, Nb at 0.9 Å, N at 2.6 Å"], "other_endings": [], "bonding": "shortest distance across 1.95 Å (N–Al, the film's atom first); contacts within 1.17 times their covalent radii and 0.7 Å of both atoms' shortest: N–Al 6.1 per nm² at 1.95 Å, Nb–O 12.3 per nm² at 2.42–2.44 Å", "structure": {"cell_A": [[2.903, 0.0, 0.0], [0.0, 5.61, 0.0], [0.0, 0.0, 48.0]], "symbols": "O O Al Al O O Al Al O O O O Al Al O O Al Al O O O O Al Al O O Al Al O O O O Al Al O O Al Al O O Nb N Nb N Nb N Nb N Nb N Nb N Nb N Nb N Nb N Nb N", "substrate_atoms": 40, "positions_from_the_learned_potential_A": [[1.45, 1.14, 7.13], [1.45, 4.31, 7.15], [0.0, 5.53, 7.39], [1.45, 2.72, 7.97], [0.0, 2.7, 8.98], [0.0, 5.56, 9.21], [1.45, 5.52, 10.17], [0.0, 2.8, 10.86], [1.45, 3.97, 10.96], [1.45, 1.45, 11.06], [0.0, 2.64, 12.81], [2.9, 0.11, 12.94], [1.45, 1.28, 12.98], [0.0, 4.16, 13.75], [1.45, 4.11, 14.73], [1.45, 1.41, 14.84], [0.0, 1.36, 15.82], [1.45, 4.23, 16.59], [0.0, 5.41, 16.63], [2.9, 2.88, 16.76], [1.45, 4.06, 18.51], [1.45, 1.53, 18.64], [0.0, 2.71, 18.68], [1.45, 5.59, 19.45], [0.0, 5.54, 20.43], [0.0, 2.83, 20.54], [1.45, 2.78, 21.52], [0.0, 0.05, 22.29], [1.45, 1.23, 22.33], [1.45, 4.31, 22.46], [0.0, 5.48, 24.22], [0.0, 2.96, 24.33], [1.45, 4.13, 24.38], [0.0, 1.41, 25.13], [1.45, 1.38, 26.11], [1.45, 4.24, 26.25], [0.0, 4.21, 27.25], [1.45, 1.4, 27.95], [0.0, 2.65, 28.06], [0.0, 0.16, 28.09], [0.0, 2.81, 40.87], [1.45, 4.21, 39.98], [1.45, 2.81, 38.3], [2.9, 4.21, 37.42], [0.0, 2.81, 35.71], [1.46, 4.21, 34.84], [1.45, 2.8, 33.12], [0.0, 4.21, 32.26], [0.0, 2.83, 30.5], [1.45, 4.21, 29.87], [0.0, 0.01, 40.87], [1.45, 1.41, 39.98], [1.45, 0.0, 38.3], [2.9, 1.41, 37.42], [0.0, 0.0, 35.71], [1.46, 1.4, 34.84], [1.45, 0.0, 33.12], [0.0, 1.4, 32.26], [0.0, 5.6, 30.49], [1.45, 1.41, 29.9]], "relaxed_positions_A": [[1.45, 1.14, 7.13], [1.45, 4.31, 7.15], [0.0, 5.53, 7.39], [1.45, 2.72, 7.97], [0.0, 2.7, 8.98], [0.0, 5.56, 9.21], [1.45, 5.52, 10.17], [0.0, 2.8, 10.86], [1.45, 3.97, 10.96], [1.45, 1.45, 11.06], [0.0, 2.64, 12.81], [2.9, 0.11, 12.94], [1.45, 1.28, 12.98], [0.0, 4.16, 13.75], [1.45, 4.11, 14.73], [1.45, 1.41, 14.84], [0.0, 1.36, 15.82], [1.45, 4.23, 16.59], [0.0, 5.41, 16.63], [2.9, 2.88, 16.76], [1.45, 4.06, 18.51], [1.45, 1.53, 18.64], [0.0, 2.71, 18.68], [1.45, 5.59, 19.45], [0.0, 5.54, 20.43], [0.0, 2.83, 20.54], [1.45, 2.78, 21.52], [0.0, 0.05, 22.29], [1.45, 1.23, 22.33], [1.45, 4.31, 22.46], [0.0, 5.49, 24.22], [0.0, 2.96, 24.34], [1.45, 4.13, 24.39], [0.0, 1.41, 25.14], [1.45, 1.38, 26.13], [1.45, 4.23, 26.26], [0.0, 4.21, 27.25], [1.45, 1.4, 27.98], [0.0, 2.66, 28.1], [0.0, 0.15, 28.12], [-0.0, 2.81, 40.93], [1.45, 4.21, 40.04], [1.45, 2.81, 38.35], [2.9, 4.21, 37.48], [-0.0, 2.81, 35.77], [1.45, 4.21, 34.9], [1.45, 2.81, 33.17], [0.0, 4.21, 32.31], [0.0, 2.83, 30.53], [1.45, 4.21, 29.96], [-0.0, 0.01, 40.93], [1.45, 1.41, 40.04], [1.45, 0.0, 38.35], [2.9, 1.41, 37.48], [-0.0, 0.0, 35.77], [1.45, 1.41, 34.9], [1.45, 0.0, 33.17], [0.0, 1.41, 32.29], [0.0, 5.6, 30.53], [1.45, 1.41, 29.93]], "largest_force_eV_per_A": 0.019}, "notes_on_the_results": {"known_limit": "Against measurements of liquid metals on crystals with a gap, this method's works of separation did worse than predicting no change. They are those of ideal, clean faces, and can be many times the measured ones, above all on diamond, SiC and nitrides. Our DFT code often warns that a k-mesh, which is shifted off Γ, lacks the crystal's symmetry. For 107 bulk crystals with that warning, the HSE06 gaps were within 0.1 eV of VASP's. Its effect on the slabs is untested. "}, "run_times": ["structure search with the learned potential PET-MAD and D3 (60 atoms): 161 s on 16 vCPUs (AMD EPYC).", "r²SCAN+rVV10 potentials and edges of a bulk crystal in our DFT code (10 atoms): 5 s on 16 vCPUs (Intel Xeon).", "HSE06 band edges of a bulk crystal in our DFT code (10 atoms): 27 s on 16 vCPUs (Intel Xeon).", "r²SCAN+rVV10 relaxation of a slab in our DFT code, 3 runs (20 to 60 atoms): 24 to 134 s each on 16 vCPUs (AMD EPYC, Intel Xeon).", "r²SCAN+rVV10 single point of a slab in our DFT code, 3 runs (20 to 60 atoms): 14 to 86 s each on 16 vCPUs (AMD EPYC)."]}